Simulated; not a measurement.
{"what": "One Ar atom of 25 eV hits bare Si₀.₅Ge₀.₅(100), with buckled dimers (p(2×2)), along the normal, as an ion from a plasma would", "aimed_at": "point 2 of an evenly scattered sequence", "series": "Other records change one of the energy, the projectile, the angle, the aim and the surface.", "method": "Born–Oppenheimer dynamics on r²SCAN forces from plane-wave PAW DFT in VASP, at a cutoff of 400 eV, with the PAW files Si_GW, Ge_d, H_GW and Ar_GW, the Γ point, Gaussian smearing of 0.08 eV and no dipole correction. Our script moved the atoms by velocity Verlet, with a varying time step. The slab was relaxed in r²SCAN, to forces of 0.04 eV/Å, and starts at rest, with no thermal or zero-point motion. The Ar arrives as a neutral atom with 25 eV far from the surface, and stands for an ion that has been neutralised on its way in. The atoms at the slab's back are on weak springs, with friction and a mass of at least 16 daltons, so that they take up the shock as a deep solid would. Atoms over 6.3 Å to the side of the first contact have a weaker friction, which takes up what would have spread sideways, unless the projectile has touched them or they're off their sites. Spin-polarised states are tried as atoms come loose. They're also tried every 70 steps while a bond is broken. If a trial's state is lower, and the atom or group that gains the moment is loose, that gets the difference back as motion, having been pulled back by too high a state. Otherwise the difference is lost. Whatever comes clear of the slab is taken out of the cell, and its energy is corrected for the rest of its way by calculating it and the slab apart. The run ends 60 fs after the last atom had 1 eV or was on its way out, or at a limit of time or steps. It goes on for up to 510 fs after the hardest collision while a halogen, or a projectile heavier than He, is driven in and most of the energy is potential, since it may then rebound. If a bond has changed, an atom other than H is over 2 Å from its place, or the slab has gained or lost an atom, it's then relaxed with its back held, which is a sudden quench.", "surface": "The slab was cut from the bulk crystal, with 7 atomic layers and an H-capped back. The lowest 2 layers and their H are held. The alloy is one random arrangement, with each layer half Ge and every dimer Si–Ge, whereas Ge gathers at a real face. For this impact it was repeated sideways, to 2 times the area. The cell is Ge₅₆Si₅₆H₃₂, over 245 Å², and 9.5 Å thick. Here only 64 atoms count as its back, and the rest are free.", "known_errors": "This is one trajectory, and no yield or mean. The first collision changes smoothly with the aim and the energy, but what leaves and what damage stays can change wholly with a shift of a few tenths of an Å, as a real surface's vibrations would bring. The surface is undamaged, where one under a plasma is soon disordered. The electrons stay in their ground state, so an ion's neutralisation energy and any heating of the electrons are left out. Along the part of its path that lies no more than 1 Å outside the slab, Lindhard and Scharff's formula puts the projectile's loss to them at 1.8 eV (7% of its energy), which is only a rough guide for so slow an atom. The usual cells' sizes and frictions were tested with the learned potential NEP89 and a ZBL repulsion, on 780 impacts of Ar at 25 to 75 eV on 13 surfaces, against cells of about 800 to 1,500 atoms, which for the amorphous ones were wider but no deeper. The projectile's fate was the same in 97%, and the energy that it kept differed by a mean 0.4% of the impact's. Where either cell lost an atom off its top, both lost as many in about 70%. The counts of broken bonds differed by 28% of their mean. This sort of impact hasn't been checked against measurements.", "depths": "Depths count down from the host's top, which is the highest atom of its own elements in the slab at rest, outside any loose molecule, and are negative above that. Bonds are judged by distance.", "first_atoms_near_the_line_of_flight_in_r²SCAN": [{"atom": "Ge", "depth_Å": 4.38, "off_the_line_by_Å": 0.68, "bonded_to": "1 Ge and 3 Si", "its_shortest_bond_Å": 2.42, "Bader_charge_e": -0.26}, {"atom": "Si", "depth_Å": 5.83, "off_the_line_by_Å": 1.25, "bonded_to": "4 Ge", "its_shortest_bond_Å": 2.38, "Bader_charge_e": 0.41}, {"atom": "H", "depth_Å": 9.5, "off_the_line_by_Å": 1.04, "bonded_to": "1 Si", "its_shortest_bond_Å": 1.47, "Bader_charge_e": -0.61}, {"atom": "H", "depth_Å": 9.53, "off_the_line_by_Å": 1.06, "bonded_to": "1 Ge", "its_shortest_bond_Å": 1.51, "Bader_charge_e": -0.28}], "outcome_in_r²SCAN": "The Ar is reflected, and keeps 1.84 eV (7.3% of its energy). Knocked out through the back: Ge. The impact reaches the slab's back, so the slab wasn't relaxed.", "the_trajectory_in_r²SCAN": {"fs": 497, "steps": 192, "the_projectile's_greatest_depth_Å": 3.0, "its_closest_approaches_Å": {"Ge": 1.61, "Si": 2.06}, "falls_to_a_lower_electronic_state": ["0.11 eV at 134 fs"], "what_came_clear": [{"what": "Ge", "through": "the back", "clear_after_fs": 398, "from_depths_Å": [4.4], "kinetic_energy_far_away_eV": 0.35, "degrees_from_the_normal": 9, "cost_of_the_rest_of_its_way_when_taken_out_eV": 0.13}, {"what": "Ar", "through": "the top", "clear_after_fs": 437, "kinetic_energy_far_away_eV": 1.84, "degrees_from_the_normal": 9, "turned_by_degrees": 171, "cost_of_the_rest_of_its_way_when_taken_out_eV": 0.04}], "greatest_kinetic_energy_of_one_of_the_slab's_atoms_eV": {"Si": {"in_the_trajectory": 1.45, "from_a_head-on_collision_of_two_free_atoms": 24.24}, "Ge": {"in_the_trajectory": 10.62, "from_a_head-on_collision_of_two_free_atoms": 22.89}}, "where_the_energy_is_at_the_end_eV": {"the_motion_of_all_that_left": 2.19, "the_motion_of_all_that_stayed": 3.39, "potential_energy": 9.57, "taken_up_by_friction": 9.9, "lost_in_changes_of_electronic_state": 0.11, "lost_by_the_total's_error": -0.16}, "some_steps": {"columns": ["fs", "the projectile's depth, Å", "its kinetic energy, eV", "its nearest atom, Å", "the slab's kinetic energy, eV", "the potential energy, eV"], "rows": [[1.2, -2.12, 25.04, "Si 3.80", 0.0, -0.04], [7.1, -1.47, 25.0, "Si 3.30", 0.0, 0.01], [13.0, -0.82, 24.74, "Si 2.86", 0.0, 0.29], [19.0, -0.17, 23.9, "Si 2.52", 0.01, 1.13], [25.1, 0.48, 22.28, "Si 2.35", 0.08, 2.71], [31.5, 1.12, 20.53, "Si 2.41", 0.32, 4.25], [38.1, 1.76, 18.65, "Si 2.31", 0.64, 5.8], [45.3, 2.38, 13.59, "Ge 2.05", 1.11, 10.41], [54.7, 2.94, 2.17, "Ge 1.61", 5.47, 17.54], [94.0, 2.35, 0.79, "Si 2.52", 13.89, 10.39], [215.2, 1.13, 0.03, "Si 2.69", 6.9, 13.66], [359.2, -0.45, 1.51, "Ge 3.25", 4.15, 10.99], [425.2, -2.37, 1.88, "Ge 4.07", 3.4, 10.35], [467.2, null, null, null, 3.36, 9.97]]}}, "the_hardest_collision": {"about": "The step with the greatest force on the projectile, before anything had left. Its potential energy counts from the slab at rest and the projectile far away, and is a single point in each method on r²SCAN's structures. ", "fs": 54.7, "depth_Å": 2.94, "nearest_atom": "Ge", "distance_Å": 1.61, "r²SCAN_force_eV_per_Å": 33.0, "the_projectile's_kinetic_energy_eV": 2.17, "potential_energy_eV": {"r²SCAN": 17.54, "r²SCAN+rVV10": 17.31, "PBEsol": 16.3, "RPBE": 18.09, "HSE06": 17.7}, "the_methods'_spread": "1.79 eV, which is 7% of the impact's energy"}, "starting_structure": {"about": "36 atoms at and beneath the first contact, relaxed in r²SCAN. All places are in Cartesian Å, with x and y from the aim, and z from the host's top. The line of flight crosses x = y = 0 at z = 1.96.", "cell": [[11.067, 11.067, 0.0], [-11.067, 11.067, 0.0], [0.0, 0.0, 23.5]], "r²SCAN_gap_on_these_k-points_eV": 0.59, "atoms": ["Ge 1.54 4.29 0.00", "Ge -3.33 3.03 -0.01", "Ge -3.96 -1.21 -0.06", "Ge 2.20 -2.38 -0.07", "Si 4.00 -3.79 -0.92", "Si -1.51 1.67 -0.94", "Si -0.26 -5.38 -0.95", "Si -0.26 5.69 -0.95", "Si 5.28 0.14 -0.97", "Si -5.79 0.14 -0.97", "Ge -2.41 4.87 -1.45", "Ge 0.65 2.44 -1.46", "Ge -4.90 -3.06 -1.48", "Si 3.19 -0.68 -1.54", "Si 0.58 -3.34 -1.74", "Si -4.96 2.18 -1.75", "Si -2.31 -0.36 -1.75", "Ge 1.94 0.88 -2.89", "Si -0.87 -1.86 -2.92", "Ge -0.87 3.67 -3.10", "Ge 4.64 -1.86 -3.13", "Si -3.65 0.89 -3.23", "Si 1.87 -4.63 -3.23", "Si 3.32 2.29 -4.30", "Ge -2.24 -3.26 -4.31", "Ge 0.49 -0.48 -4.38", "Si 0.53 5.03 -4.48", "Si -5.01 -0.49 -4.49", "Ge -2.31 2.32 -4.57", "Ge 3.24 -3.25 -4.58", "Ge 1.93 3.62 -5.75", "Ge -3.65 -1.91 -5.80", "Si -0.87 0.90 -5.83", "Si 1.85 -1.84 -5.87", "Ge -2.26 -0.48 -7.20", "Ge 0.51 2.29 -7.20"]}, "run_times": ["r²SCAN relaxation in VASP (144 atoms): 4,425 s on 32 vCPUs (AMD EPYC).", "single points of a free atom or molecule in VASP, in several spin states (r²SCAN), 2 runs (1 atoms): 32 to 35 s each on 16 vCPUs (AMD EPYC).", "a leg of a r²SCAN trajectory in VASP, 6 runs (145 atoms): 6,358 to 8,550 s each on 32 vCPUs (AMD EPYC, Intel Xeon).", "single points in VASP (r²SCAN, r²SCAN+rVV10, PBEsol, RPBE), 2 runs (144 to 145 atoms): 709 to 1,728 s each on 32 vCPUs (AMD EPYC, Intel Xeon).", "single points of a free atom or molecule in VASP, in several spin states (r²SCAN, r²SCAN+rVV10, PBEsol, RPBE) (1 atoms): 54 s on 16 vCPUs (AMD EPYC).", "r²SCAN single point in VASP, with Bader's charges by critic2 (144 atoms): 305 s on 32 vCPUs (AMD EPYC).", "single points in VASP (r²SCAN, HSE06), 2 runs (144 to 145 atoms): 2,214 to 2,674 s each on 32 vCPUs (AMD EPYC, Intel Xeon).", "single points of a free atom or molecule in VASP, in several spin states (r²SCAN, HSE06) (1 atoms): 52 s on 16 vCPUs (AMD EPYC)."]}